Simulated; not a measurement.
{"formula": "GeVS2", "space_group": "P6_3/mmc", "property": "magnetic ground state among collinear orders", "method": {"name": "r²SCAN", "program": "dft", "known_error": "On metals of V to Ni other than oxides and halides in our tests, it told rightly whether a magnet has a net moment or is an antiferromagnet in 82 of 96, made strong magnets' net moments 14% too large on average, and gave moments to 13 of 22 that have no magnetic order. Its competing phases and elements may have used any of our builds. Put on one zero, their energies agreed within 0.13 meV per atom in nine of ten, but about one magnetic run in fifty ended in another state."}, "values": {"magnetic_order": "none", "kind_of_order_is_decided_in_this_method": true, "net_moment_μB_per_formula_unit": 0.0}, "structure": {"cell": {"a": 3.145, "c": 16.346}, "sites": [["Ge", "2a", 0, 0, 0], ["V", "2c", "1/3", "2/3", 0.25], ["S", "4e", 0, 0, 0.1608]], "relaxed_in": "r²SCAN", "starting_structure": "a guess, made by putting other elements into a structure that a learned potential had relaxed, and scaling its cell"}, "ground_state": {"method": "r²SCAN", "program": "dft", "energy_above_hull_meV_per_atom": 176}, "notes_on_the_results": {"notes": ["No lower state came from starting with parallel or opposed spins."]}}